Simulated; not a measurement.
{"series": "The wires of NbAs (TaAs type) along [100]", "what_changes": "the diameter, and with it the cross-section's shape and any surplus element", "about": "These values are gathered from the members' own records, and the series may have further members that aren't given here. A pair of members is compared in the methods that have both. The methods disagree on it if two put it in opposite orders, each by more than any stated margin, and it's otherwise too close to tell if one is within that margin. Signs are counted likewise. A percentage is null where the mean size is within the margin. Agreement between methods doesn't show that they're right.", "quantities": [{"quantity": "the ballistic conductance per area along [100], in 1/(fΩ m²)", "methods_and_checks": [{"for": ["0.44 nm, of NbAs2", "1.02 nm, of Nb8As8", "1.65 nm, of Nb21As21", "1.87 nm, of Nb27As27"], "about": "Plane-wave DFT in VASP, for perfect, free-standing cuts through the crystal, relaxed in r²SCAN in their shortest repeat, and scaled to each other method's lattice. Sizes are nominal. The ballistic conductance counts the open channels at 300 K, and isn't a resistivity. It hasn't been checked against measurements."}, {"for": ["0.62 nm, of Nb3As3", "0.81 nm, of Nb5As5", "1.25 nm, of Nb12As12"], "about": "Plane-wave DFT in VASP, for perfect, free-standing cuts through the crystal, relaxed in r²SCAN in their shortest repeat, and scaled to each other method's lattice. PBEsol+SOC has spin–orbit coupling. Sizes are nominal. The ballistic conductance counts the open channels at 300 K, and isn't a resistivity. It hasn't been checked against measurements."}], "members": [{"member": "0.44 nm, of NbAs2", "note": "It has moments in r²SCAN, unlike the bulk in these runs. r²SCAN tends to overestimate a metal's moments, so they may be too large or spurious. In PBEsol and RPBE the conductance changes by over half within 0.1 eV of the chemical potential, so a small error in the levels would move it much.", "r²SCAN": 0.706, "PBEsol": 0.639, "RPBE": 0.568}, {"member": "0.62 nm, of Nb3As3", "r²SCAN": 1.26, "PBEsol": 1.28, "RPBE": 1.24, "PBEsol+SOC": 1.28}, {"member": "0.81 nm, of Nb5As5", "note": "In r²SCAN, PBEsol, RPBE and PBEsol+SOC the conductance changes by over half within 0.1 eV of the chemical potential, so a small error in the levels would move it much.", "r²SCAN": 0.346, "PBEsol": 0.345, "RPBE": 0.348, "PBEsol+SOC": 0.343}, {"member": "1.02 nm, of Nb8As8", "note": "An atom moved by 0.7 Å from the ideal cut, so this has partly rebuilt itself, and may no longer have the named faces or the crystal's packing. It has moments in r²SCAN, unlike the bulk in these runs. r²SCAN tends to overestimate a metal's moments, so they may be too large or spurious. In PBEsol the conductance changes by over half within 0.1 eV of the chemical potential, so a small error in the levels would move it much.", "r²SCAN": 0.284, "PBEsol": 0.202, "RPBE": 0.238}, {"member": "1.25 nm, of Nb12As12", "note": "An atom moved by 1.9 Å from the ideal cut, so this has partly rebuilt itself, and may no longer have the named faces or the crystal's packing. It has moments in r²SCAN, unlike the bulk in these runs. r²SCAN tends to overestimate a metal's moments, so they may be too large or spurious. The methods differ by over half on the largest moment, which is part of their spread. Its moments gain only 8 meV, on few k-points, and weren't checked on denser ones, which removed some such gains in other wires. One of PBEsol's two first relaxations ran out of steps, and might have ended lower.", "r²SCAN": 0.24, "PBEsol": 0.251, "RPBE": 0.26, "PBEsol+SOC": 0.241}, {"member": "1.65 nm, of Nb21As21", "note": "An atom moved by 1.9 Å from the ideal cut, so this has partly rebuilt itself, and may no longer have the named faces or the crystal's packing. It has moments in r²SCAN, unlike the bulk in these runs. r²SCAN tends to overestimate a metal's moments, so they may be too large or spurious. Its moments gain only 24 meV, on few k-points, and weren't checked on denser ones, which removed some such gains in other wires.", "r²SCAN": 0.23, "PBEsol": 0.266, "RPBE": 0.25}, {"member": "1.87 nm, of Nb27As27", "note": "An atom moved by 1.0 Å from the ideal cut, so this has partly rebuilt itself, and may no longer have the named faces or the crystal's packing. It has moments in r²SCAN, unlike the bulk in these runs. r²SCAN tends to overestimate a metal's moments, so they may be too large or spurious.", "r²SCAN": 0.188, "PBEsol": 0.22, "RPBE": 0.207}], "agreement": {"margin": 0.001, "all methods": {"on_each_member's_sign": {"agree": 7, "disagree": 0}, "on_each_pair's_order": {"agree": 17, "disagree": 4}}, "PBEsol against r²SCAN": {"on_each_member's_sign": {"agree": 7, "disagree": 0}, "on_each_pair's_order": {"agree": 17, "disagree": 4}, "mean_difference": -0.00729, "mean_absolute_difference_as_percent_of_the_mean_size": 7.7, "mean_absolute_difference_in_changes_between_members_as_percent_of_their_mean_size": 13.4}, "RPBE against r²SCAN": {"on_each_member's_sign": {"agree": 7, "disagree": 0}, "on_each_pair's_order": {"agree": 19, "disagree": 2}, "mean_difference": -0.0204, "mean_absolute_difference_as_percent_of_the_mean_size": 8.1, "mean_absolute_difference_in_changes_between_members_as_percent_of_their_mean_size": 15.1}, "PBEsol+SOC against r²SCAN": {"on_each_member's_sign": {"agree": 3, "disagree": 0}, "on_each_pair's_order": {"agree": 3, "disagree": 0}, "mean_difference": 0.006, "mean_absolute_difference_as_percent_of_the_mean_size": 1.3, "mean_absolute_difference_in_changes_between_members_as_percent_of_their_mean_size": 2.3}}}, {"quantity": "the excess energy over the bulk and any surplus element, for the nominal surface, in J/m²", "methods_and_checks": [{"for": ["0.44 nm, of NbAs2", "1.02 nm, of Nb8As8", "1.65 nm, of Nb21As21", "1.87 nm, of Nb27As27"], "about": "Plane-wave DFT in VASP, for perfect, free-standing cuts through the crystal, relaxed in r²SCAN in their shortest repeat, and scaled to each other method's lattice. Sizes are nominal. The ballistic conductance counts the open channels at 300 K, and isn't a resistivity. It hasn't been checked against measurements."}, {"for": ["0.62 nm, of Nb3As3", "0.81 nm, of Nb5As5", "1.25 nm, of Nb12As12"], "about": "Plane-wave DFT in VASP, for perfect, free-standing cuts through the crystal, relaxed in r²SCAN in their shortest repeat, and scaled to each other method's lattice. PBEsol+SOC has spin–orbit coupling. Sizes are nominal. The ballistic conductance counts the open channels at 300 K, and isn't a resistivity. It hasn't been checked against measurements."}], "members": [{"member": "0.44 nm, of NbAs2", "note": "It has moments in r²SCAN, unlike the bulk in these runs. r²SCAN tends to overestimate a metal's moments, so they may be too large or spurious. In PBEsol and RPBE the conductance changes by over half within 0.1 eV of the chemical potential, so a small error in the levels would move it much.", "r²SCAN": 1.39, "PBEsol": 1.57, "RPBE": 1.14}, {"member": "0.62 nm, of Nb3As3", "r²SCAN": 1.35, "PBEsol": 1.52, "RPBE": 1.05}, {"member": "0.81 nm, of Nb5As5", "note": "In r²SCAN, PBEsol, RPBE and PBEsol+SOC the conductance changes by over half within 0.1 eV of the chemical potential, so a small error in the levels would move it much.", "r²SCAN": 1.55, "PBEsol": 1.73, "RPBE": 1.24}, {"member": "1.02 nm, of Nb8As8", "note": "An atom moved by 0.7 Å from the ideal cut, so this has partly rebuilt itself, and may no longer have the named faces or the crystal's packing. It has moments in r²SCAN, unlike the bulk in these runs. r²SCAN tends to overestimate a metal's moments, so they may be too large or spurious. In PBEsol the conductance changes by over half within 0.1 eV of the chemical potential, so a small error in the levels would move it much.", "r²SCAN": 1.9, "PBEsol": 2.11, "RPBE": 1.6}, {"member": "1.25 nm, of Nb12As12", "note": "An atom moved by 1.9 Å from the ideal cut, so this has partly rebuilt itself, and may no longer have the named faces or the crystal's packing. It has moments in r²SCAN, unlike the bulk in these runs. r²SCAN tends to overestimate a metal's moments, so they may be too large or spurious. The methods differ by over half on the largest moment, which is part of their spread. Its moments gain only 8 meV, on few k-points, and weren't checked on denser ones, which removed some such gains in other wires. One of PBEsol's two first relaxations ran out of steps, and might have ended lower.", "r²SCAN": 1.63, "PBEsol": 1.84, "RPBE": 1.33}, {"member": "1.65 nm, of Nb21As21", "note": "An atom moved by 1.9 Å from the ideal cut, so this has partly rebuilt itself, and may no longer have the named faces or the crystal's packing. It has moments in r²SCAN, unlike the bulk in these runs. r²SCAN tends to overestimate a metal's moments, so they may be too large or spurious. Its moments gain only 24 meV, on few k-points, and weren't checked on denser ones, which removed some such gains in other wires.", "r²SCAN": 1.95, "PBEsol": 2.16, "RPBE": 1.64}, {"member": "1.87 nm, of Nb27As27", "note": "An atom moved by 1.0 Å from the ideal cut, so this has partly rebuilt itself, and may no longer have the named faces or the crystal's packing. It has moments in r²SCAN, unlike the bulk in these runs. r²SCAN tends to overestimate a metal's moments, so they may be too large or spurious.", "r²SCAN": 2.07, "PBEsol": 2.28, "RPBE": 1.77}], "agreement": {"margin": 0.03, "all methods": {"on_each_member's_sign": {"agree": 7, "disagree": 0}, "on_each_pair's_order": {"agree": 21, "disagree": 0}}, "PBEsol against r²SCAN": {"on_each_member's_sign": {"agree": 7, "disagree": 0}, "on_each_pair's_order": {"agree": 21, "disagree": 0}, "mean_difference": 0.196, "mean_absolute_difference_as_percent_of_the_mean_size": 11.6, "mean_absolute_difference_in_changes_between_members_as_percent_of_their_mean_size": 5.8}, "RPBE against r²SCAN": {"on_each_member's_sign": {"agree": 7, "disagree": 0}, "on_each_pair's_order": {"agree": 21, "disagree": 0}, "mean_difference": -0.296, "mean_absolute_difference_as_percent_of_the_mean_size": 17.5, "mean_absolute_difference_in_changes_between_members_as_percent_of_their_mean_size": 5.5}}}]}